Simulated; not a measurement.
{"material": "Fm-3m MgS(100) on Pnnm FeP₂(101)", "family": "junctions of semiconductors and insulators", "design": {"substrate": "FeP2", "film": "MgS", "fit": 1}, "method": "One abrupt interface between two stoichiometric slabs in vacuum, at 0 K, with the film strained to the substrate. Indices are on the axes of each space group's standard setting. Each crystal was relaxed beforehand in r²SCAN+rVV10 in VASP. The learned potential PET-MAD ranked its faces and endings, and with D3 chose the arrangement, and but for magnetic metals and some other magnets set the film's thinning and inner displacements and each slab's far face, which DFT holds as they are. r²SCAN+rVV10 in our DFT code (PAW, 480 eV, dipole correction) relaxed up to 6 Å on each side of the interface, and the same atoms of each slab alone, for up to three pairs of endings. The values are those of the pair with the highest work of separation less the cost of its two cuts, which is the potential's less what the bare slabs gain in DFT. Band edges are those of the unstrained bulk crystals in HSE06, plus any spin–orbit shift from r²SCAN in VASP, lined up by the atoms' potentials in each slab's middle, and followed to the interface along any field there.", "check_against_measurements": {"summary": "The valence offsets were compared with published measurements on 103 pairs, whatever face was measured, and the conduction offsets on 40, many of them derived from measured gaps. They were 0.91 and 0.93 eV off (root mean square). Half of the valence offsets were within 0.38 eV, but 19 missed by over 1 eV, and the worst by 3.9 eV. Sorted afterwards, those with a face that is said to be made neutral by a partly filled plane, or with a warning of a field, did no better than predicting no change, and those with a gap of over 6 eV were about 1.2 eV off. The work and the dipole are unchecked. About a fifth of the library was added after this comparison: most of its magnets, ordered alloys and semimetals, every crystal of over 24 atoms, and those with Pr, Nd or a noble gas.", "properties": {"valence offset": {"bar": "missed, with a mean error in a change of 0.92 eV, against a bar of 0.35 and 1.76 for predicting no change", "least_change_taken_as_resolved": "0.95 eV"}, "conduction offset": {"bar": "missed, with a mean error in a change of 0.70 eV, against a bar of 0.35 and 1.42 for predicting no change", "least_change_taken_as_resolved": "0.95 eV"}}}, "known_limit": "Our DFT code often warns that a k-mesh, which is shifted off Γ, lacks the crystal's symmetry. For 107 bulk crystals with that warning, the HSE06 gaps were within 0.1 eV of VASP's. Its effect on the slabs is untested.", "warnings": ["Nothing tests how far the two crystals would react in time, or whether this interface could be grown. Other faces, endings or oxygen contents can give very different values."], "caution": "Some of these results are doubtful; see the notes after them.", "substrate": {"formula": "FeP2", "space_group": "Pnnm", "lattice_lengths_A": [4.918, 5.621, 2.711], "face": "(101)", "cells_in_the_ending": 1, "outer_planes_before_relaxing": "P₂, Fe₂ at 0.4 Å, P₂ at 0.8 Å, P₂ at 2.4 Å", "on_the_relaxed_bare_face": "each element's outermost atom lies at a depth of 0.0 Å for P and 0.3 Å for Fe", "hse06_gap_eV": 1.61, "r2scan_rvv10_gap_without_spin_orbit_coupling_eV": 0.68, "spin_orbit_coupling_included": false, "bare_ionisation_energy_eV": 5.75, "bare_electron_affinity_eV": 4.14}, "film": {"formula": "MgS", "space_group": "Fm-3m", "lattice_lengths_A": [5.18, 5.18, 5.18], "face": "(100)", "cells_in_the_ending": 1, "outer_planes_before_relaxing": "MgS, MgS at 2.6 Å", "on_the_relaxed_bare_face": "each element's outermost atom lies at a depth of 0.0 Å for S and 0.2 Å for Mg", "note": "The lattice lengths are the unstrained crystal's, and the bare levels the strained film's.", "hse06_gap_eV": 3.83, "r2scan_rvv10_gap_without_spin_orbit_coupling_eV": 3.46, "spin_orbit_coupling_included": false, "bare_ionisation_energy_eV": 6.02, "bare_electron_affinity_eV": 2.18}, "fit": "5 cells of MgS(100) on 2 of FeP₂(101), with [031] along [11-1], in 63.1 Å² and 190 atoms; the film is strained by −2.9% and −3.0% in the plane and +2.1% along its normal", "values": {"valence_offset_eV": -1.24, "conduction_offset_eV": 0.98, "work_of_separation_J_per_m2": 0.72, "shortest_distance_across_A": 2.27, "interface_dipole_eV": -0.97, "alignment": "straddling (type I), with the lower conduction edge in FeP₂ and the higher valence edge in FeP₂"}, "standard_errors": {}, "definitions": {"valence_offset_eV": "The film's valence edge less the substrate's.", "conduction_offset_eV": "The film's conduction edge less the substrate's.", "work_of_separation_J_per_m2": "The energy to part the interface into two relaxed slabs, with the film still strained.", "shortest_distance_across_A": "The shortest distance between an atom of the substrate and one of the film.", "interface_dipole_eV": "How far joining raises the film's levels against the substrate's, from where a common vacuum level puts them."}, "search": ["the learned potential PET-MAD, with D3's dispersion, relaxed 32 placings, and has a work of separation of 0.73 J/m² for this one", "FeP₂ ends, before relaxing and in one cell of its face, in P₂, Fe₂ at 0.4 Å, P₂ at 0.8 Å, P₂ at 2.4 Å", "MgS ends, before relaxing and in one cell of its face, in MgS, MgS at 2.6 Å"], "other_endings": [], "bonding": "shortest distance across 2.27 Å (S–P, the film's atom first); contacts within 1.17 times their covalent radii and 0.7 Å of both atoms' shortest: S–P 1.6 per nm² at 2.27 Å, S–Fe 3.2 per nm² at 2.48 Å, Mg–Fe 4.8 per nm² at 2.71–3.14 Å, Mg–P 4.8 per nm² at 2.77–2.82 Å", "structure": {"cell_A": [[5.616, 5.621, 0.0], [-5.616, 5.621, 0.0], [0.0, 0.0, 53.76]], "symbols": "P P Fe Fe P P P P Fe Fe P P P P Fe Fe P P P P Fe Fe P P P P Fe Fe P P P P Fe Fe P P P P Fe Fe P P P P Fe Fe P P P P Fe Fe P P P P Fe Fe P P P P Fe Fe P P P P Fe Fe P P P P Fe Fe P P P P Fe Fe P P P P Fe Fe P P P P Fe Fe P P P P Fe Fe P P P P Fe Fe P P P P Fe Fe P P P P Fe Fe P P Mg S Mg S Mg S Mg S Mg S Mg S Mg S Mg S Mg S Mg S Mg S Mg S Mg S Mg S Mg S Mg S Mg S Mg S Mg S Mg S Mg S Mg S Mg S Mg S Mg S Mg S Mg S Mg S Mg S Mg S Mg S Mg S Mg S Mg S Mg S", "substrate_atoms": 120, "positions_from_the_learned_potential_A": [[-0.22, 9.22, 6.74], [2.59, 4.85, 6.73], [-5.03, 5.57, 7.08], [-2.22, 8.49, 7.08], [1.34, 2.06, 7.22], [-1.47, 6.38, 7.22], [-1.5, 9.16, 8.98], [1.31, 4.9, 8.97], [-0.78, 5.63, 9.38], [2.03, 2.8, 9.38], [-0.02, 7.69, 9.76], [-2.82, 6.37, 9.76], [2.81, 3.55, 11.32], [-0.0, 10.51, 11.32], [-2.07, 5.62, 11.73], [0.74, 2.81, 11.73], [-1.34, 7.7, 12.13], [-4.14, 6.36, 12.13], [1.5, 3.55, 13.7], [4.31, 4.89, 13.7], [-3.38, 5.62, 14.1], [-0.57, 8.43, 14.1], [-2.64, 7.7, 14.51], [0.16, 0.73, 14.51], [0.19, 3.55, 16.07], [3.0, 4.89, 16.07], [-4.69, 5.62, 16.47], [-1.88, 8.43, 16.47], [1.66, 2.08, 16.88], [-1.15, 6.36, 16.88], [-1.12, 9.17, 18.44], [1.69, 4.89, 18.44], [-0.38, 5.62, 18.85], [2.43, 2.81, 18.85], [0.35, 2.08, 19.25], [-2.45, 6.36, 19.25], [3.19, 3.55, 20.82], [0.38, 4.89, 20.82], [-1.69, 5.62, 21.22], [1.12, 2.81, 21.22], [-0.95, 7.7, 21.63], [-3.76, 6.36, 21.63], [1.88, 3.55, 23.19], [4.69, 4.89, 23.19], [-3.0, 5.62, 23.6], [-0.19, 8.43, 23.6], [-2.25, 7.7, 24.0], [0.55, 0.73, 23.99], [0.58, 3.55, 25.56], [3.4, 4.87, 25.53], [-4.26, 5.61, 25.92], [-1.45, 8.43, 25.95], [2.08, 2.09, 26.35], [-0.73, 6.33, 26.38], [-0.72, 9.22, 27.96], [2.12, 4.85, 27.96], [-5.56, 5.64, 28.13], [-2.77, 8.4, 28.26], [0.82, 2.0, 28.56], [-2.02, 6.38, 28.6], [-0.22, 3.59, 6.74], [-3.03, 4.85, 6.73], [0.58, 5.57, 7.08], [-2.22, 2.87, 7.08], [1.34, 7.68, 7.22], [4.14, 6.38, 7.22], [-1.5, 3.54, 8.98], [-4.31, 4.9, 8.97], [4.84, 5.63, 9.38], [2.03, 8.43, 9.38], [-0.02, 2.06, 9.76], [2.79, 6.37, 9.76], [-2.81, 3.55, 11.32], [-0.0, 4.89, 11.32], [3.54, 5.62, 11.73], [0.74, 8.43, 11.73], [-1.34, 2.08, 12.13], [1.47, 6.36, 12.13], [1.5, 9.17, 13.7], [-1.31, 4.89, 13.7], [2.24, 5.62, 14.1], [-0.57, 2.81, 14.1], [2.97, 7.7, 14.51], [0.16, 6.36, 14.51], [0.19, 9.17, 16.07], [-2.62, 4.89, 16.07], [0.93, 5.62, 16.47], [-1.88, 2.81, 16.47], [1.66, 7.7, 16.88], [4.47, 6.36, 16.88], [-1.12, 3.55, 18.44], [-3.93, 4.89, 18.44], [5.23, 5.62, 18.85], [2.43, 8.43, 18.85], [0.35, 7.7, 19.25], [3.16, 6.36, 19.25], [-2.43, 3.55, 20.82], [0.38, 10.51, 20.82], [3.93, 5.62, 21.22], [1.12, 8.43, 21.22], [-0.95, 2.08, 21.63], [1.85, 6.36, 21.63], [1.88, 9.17, 23.19], [-0.93, 4.89, 23.19], [2.62, 5.62, 23.6], [-0.19, 2.81, 23.6], [3.36, 7.71, 23.99], [0.55, 6.35, 23.99], [0.6, 9.17, 25.54], [-2.22, 4.88, 25.57], [1.33, 5.61, 25.96], [-1.48, 2.82, 25.97], [2.1, 7.71, 26.32], [4.88, 6.35, 26.29], [-0.73, 3.51, 28.06], [-3.55, 4.87, 27.99], [0.05, 5.63, 28.39], [2.81, 8.38, 28.31], [0.78, 7.66, 28.51], [3.65, 6.32, 28.55], [1.71, 2.71, 46.82], [0.59, 4.95, 47.03], [0.59, 4.96, 44.38], [2.83, 6.08, 44.28], [-0.54, 7.21, 41.67], [0.59, 4.96, 41.67], [0.59, 4.96, 39.03], [-1.66, 3.83, 39.03], [-0.54, 7.21, 36.39], [0.59, 4.96, 36.39], [0.57, 4.95, 33.84], [-0.49, 7.2, 33.67], [-0.61, 7.15, 31.11], [0.6, 5.02, 30.72], [-0.54, 7.2, 46.82], [-1.66, 9.45, 47.03], [-1.66, 9.45, 44.38], [0.59, 10.58, 44.28], [2.83, 6.08, 41.67], [-1.66, 9.45, 41.67], [-1.66, 9.45, 39.03], [1.71, 2.71, 39.03], [2.83, 6.08, 36.39], [-1.66, 9.45, 36.39], [-1.65, 9.45, 33.69], [2.78, 6.1, 33.68], [2.89, 6.06, 31.11], [-1.7, 9.36, 31.07], [0.59, 10.58, 46.82], [-0.54, 1.58, 47.03], [-0.54, 1.58, 44.38], [1.71, 2.71, 44.28], [-1.66, 3.83, 41.67], [-0.54, 1.58, 41.67], [-0.54, 1.58, 39.03], [2.83, 6.08, 39.03], [-1.66, 3.83, 36.39], [-0.54, 1.58, 36.39], [-0.52, 1.58, 33.81], [-1.67, 3.84, 33.7], [-1.57, 3.82, 30.96], [-0.54, 1.64, 31.35], [-1.66, 3.83, 46.82], [-2.78, 6.08, 47.03], [-2.78, 6.08, 44.38], [-0.54, 7.2, 44.28], [1.71, 2.71, 41.67], [-2.78, 6.08, 41.67], [-2.78, 6.08, 39.03], [0.59, 10.58, 39.03], [1.71, 2.71, 36.39], [-2.78, 6.08, 36.39], [-2.79, 6.08, 33.75], [1.72, 2.73, 33.74], [1.69, 2.69, 31.11], [-2.8, 5.97, 31.12], [2.83, 6.08, 46.82], [1.71, 8.33, 47.03], [1.71, 8.33, 44.38], [-1.66, 3.83, 44.28], [0.59, 10.58, 41.67], [1.71, 8.33, 41.67], [1.71, 8.33, 39.03], [-0.54, 7.21, 39.03], [0.59, 10.58, 36.39], [1.71, 8.33, 36.39], [1.72, 8.35, 33.92], [0.6, 10.54, 33.68], [0.48, 10.66, 30.83], [1.72, 8.35, 30.52]], "relaxed_positions_A": [[-0.22, 9.22, 6.74], [2.59, 4.85, 6.73], [-5.03, 5.57, 7.08], [-2.22, 8.49, 7.08], [1.34, 2.06, 7.22], [-1.47, 6.38, 7.22], [-1.5, 9.16, 8.98], [1.31, 4.9, 8.97], [-0.78, 5.63, 9.38], [2.03, 2.8, 9.38], [-0.02, 7.69, 9.76], [-2.82, 6.37, 9.76], [2.81, 3.55, 11.32], [-0.0, 10.51, 11.32], [-2.07, 5.62, 11.73], [0.74, 2.81, 11.73], [-1.34, 7.7, 12.13], [-4.14, 6.36, 12.13], [1.5, 3.55, 13.7], [4.31, 4.89, 13.7], [-3.38, 5.62, 14.1], [-0.57, 8.43, 14.1], [-2.64, 7.7, 14.51], [0.16, 0.73, 14.51], [0.19, 3.55, 16.07], [3.0, 4.89, 16.07], [-4.69, 5.62, 16.47], [-1.88, 8.43, 16.47], [1.66, 2.08, 16.88], [-1.15, 6.36, 16.88], [-1.12, 9.17, 18.44], [1.69, 4.89, 18.44], [-0.38, 5.62, 18.85], [2.43, 2.81, 18.85], [0.35, 2.08, 19.25], [-2.45, 6.36, 19.25], [3.19, 3.55, 20.82], [0.38, 4.89, 20.82], [-1.69, 5.62, 21.22], [1.12, 2.81, 21.22], [-0.95, 7.7, 21.63], [-3.76, 6.36, 21.63], [1.88, 3.55, 23.19], [4.69, 4.89, 23.19], [-3.0, 5.62, 23.6], [-0.19, 8.43, 23.6], [-2.26, 7.7, 24.01], [0.55, 0.73, 23.99], [0.57, 3.55, 25.56], [3.39, 4.88, 25.55], [-4.3, 5.61, 25.94], [-1.47, 8.43, 25.97], [2.03, 2.05, 26.33], [-0.76, 6.36, 26.39], [-0.87, 9.22, 28.07], [2.02, 4.83, 28.01], [-5.72, 5.66, 28.21], [-2.9, 8.36, 28.23], [0.73, 2.04, 28.65], [-2.12, 6.39, 28.61], [-0.22, 3.59, 6.74], [-3.03, 4.85, 6.73], [0.58, 5.57, 7.08], [-2.22, 2.87, 7.08], [1.34, 7.68, 7.22], [4.14, 6.38, 7.22], [-1.5, 3.54, 8.98], [-4.31, 4.9, 8.97], [4.84, 5.63, 9.38], [2.03, 8.43, 9.38], [-0.02, 2.06, 9.76], [2.79, 6.37, 9.76], [-2.81, 3.55, 11.32], [-0.0, 4.89, 11.32], [3.54, 5.62, 11.73], [0.74, 8.43, 11.73], [-1.34, 2.08, 12.13], [1.47, 6.36, 12.13], [1.5, 9.17, 13.7], [-1.31, 4.89, 13.7], [2.24, 5.62, 14.1], [-0.57, 2.81, 14.1], [2.97, 7.7, 14.51], [0.16, 6.36, 14.51], [0.19, 9.17, 16.07], [-2.62, 4.89, 16.07], [0.93, 5.62, 16.47], [-1.88, 2.81, 16.47], [1.66, 7.7, 16.88], [4.47, 6.36, 16.88], [-1.12, 3.55, 18.44], [-3.93, 4.89, 18.44], [5.23, 5.62, 18.85], [2.43, 8.43, 18.85], [0.35, 7.7, 19.25], [3.16, 6.36, 19.25], [-2.43, 3.55, 20.82], [0.38, 10.51, 20.82], [3.93, 5.62, 21.22], [1.12, 8.43, 21.22], [-0.95, 2.08, 21.63], [1.85, 6.36, 21.63], [1.88, 9.17, 23.19], [-0.93, 4.89, 23.19], [2.62, 5.62, 23.6], [-0.19, 2.81, 23.6], [3.36, 7.7, 24.0], [0.56, 6.36, 24.0], [0.57, 9.17, 25.57], [-2.25, 4.88, 25.59], [1.31, 5.62, 26.01], [-1.49, 2.83, 25.99], [2.06, 7.7, 26.36], [4.87, 6.38, 26.31], [-0.82, 3.54, 28.09], [-3.68, 4.87, 28.04], [-0.05, 5.64, 28.45], [2.72, 8.39, 28.34], [0.67, 7.68, 28.61], [3.55, 6.34, 28.63], [1.63, 2.75, 47.06], [0.51, 4.99, 47.26], [0.51, 5.0, 44.61], [2.75, 6.12, 44.52], [-0.61, 7.24, 41.91], [0.51, 5.0, 41.91], [0.51, 5.0, 39.26], [-1.74, 3.87, 39.26], [-0.61, 7.24, 36.62], [0.51, 5.0, 36.62], [0.48, 4.96, 34.06], [-0.56, 7.22, 33.89], [-0.7, 7.19, 31.3], [0.54, 5.1, 30.79], [-0.62, 7.24, 47.06], [-1.74, 9.49, 47.26], [-1.74, 9.49, 44.61], [0.51, 10.62, 44.52], [2.76, 6.12, 41.91], [-1.74, 9.49, 41.91], [-1.74, 9.49, 39.26], [1.63, 2.75, 39.26], [2.76, 6.12, 36.62], [-1.74, 9.49, 36.62], [-1.72, 9.5, 33.92], [2.68, 6.14, 33.9], [2.83, 6.09, 31.31], [-1.72, 9.44, 31.41], [0.51, 10.62, 47.06], [-0.61, 1.62, 47.26], [-0.62, 1.62, 44.61], [1.63, 2.75, 44.52], [-1.74, 3.87, 41.91], [-0.61, 1.62, 41.91], [-0.61, 1.62, 39.26], [2.76, 6.12, 39.26], [-1.74, 3.87, 36.62], [-0.61, 1.62, 36.62], [-0.61, 1.63, 34.01], [-1.75, 3.88, 34.0], [-1.62, 3.85, 30.78], [-0.65, 1.72, 31.57], [-1.74, 3.87, 47.06], [-2.86, 6.12, 47.26], [-2.86, 6.12, 44.61], [-0.61, 7.24, 44.52], [1.63, 2.75, 41.91], [-2.86, 6.12, 41.91], [-2.86, 6.12, 39.26], [0.51, 10.62, 39.26], [1.63, 2.75, 36.62], [-2.86, 6.12, 36.62], [-2.87, 6.1, 33.93], [1.65, 2.77, 33.95], [1.64, 2.73, 31.17], [-2.88, 5.98, 31.3], [2.75, 6.12, 47.06], [1.63, 8.37, 47.26], [1.63, 8.37, 44.61], [-1.74, 3.87, 44.52], [0.51, 10.62, 41.91], [1.63, 8.37, 41.91], [1.63, 8.37, 39.26], [-0.61, 7.24, 39.26], [0.51, 10.62, 36.62], [1.63, 8.37, 36.62], [1.65, 8.41, 34.13], [0.52, 10.6, 33.99], [0.37, 10.77, 30.83], [1.6, 8.4, 30.56]], "largest_force_eV_per_A": 0.045}, "notes_on_the_results": {"warnings": ["Alone, the slab of FeP₂ has states deep in its gap, as a face that isn't fully reconstructed does. Its bare levels, the dipole and the work may therefore be far from a real surface's, and so may the line-up where the crystals hardly bond.", "The joined cell has next to no gap in r²SCAN, so the offsets depend on how the states there are filled."]}, "run_times": ["structure search with the learned potential PET-MAD and D3 (190 atoms): 217 s on 16 vCPUs (AMD EPYC).", "r²SCAN+rVV10 potentials and edges of a bulk crystal in our DFT code, 2 runs (2 to 6 atoms): 3 to 7 s each on 16 vCPUs (AMD EPYC).", "HSE06 band edges of a bulk crystal in our DFT code, 2 runs (2 to 6 atoms): 4 to 6 s each on 16 vCPUs (AMD EPYC).", "r²SCAN+rVV10 relaxation of a slab in our DFT code, 3 runs (70 to 190 atoms): 26 to 596 s each on 16 vCPUs (AMD EPYC, Intel Xeon).", "r²SCAN+rVV10 single point of a slab in our DFT code, 3 runs (70 to 190 atoms): 18 to 502 s each on 16 vCPUs (AMD EPYC, Intel Xeon)."]}